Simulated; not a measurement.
{"reaction": "MoO2Br2 + SiH2I2 → MoO2BrI + SiH2BrI", "what": "Exchange of ligands in the gas: Br on Mo changes places with I on the Si of SiH2I2.", "about": "One reaction of two uncharged molecules in the gas. The first is a precursor for atomic layer or chemical vapour deposition, a fragment of one or the product of its earlier exchanges, and the other a co-reactant, etchant, by-product or radical that it may meet. Such reactions run where doses overlap, and are only analogues of those on a surface. The reaction was listed by rule, so the same pair may react faster in another way, and its molecules may never have been made. Each is taken as a monomer, though some, such as BH3 and many of Al's, dimerise. Formulas show which atoms are joined, and no multiple bonds.", "method": {"program": "PySCF 2.15.1, in Gaussian basis sets with density fitting. Elements beyond Kr have scalar-relativistic core potentials, and lighter ones no relativity.", "search": "The learned potential OrbMol-v2 searched each molecule's shapes, conformers and spins. It sought the path from random guesses with the bonds half made, and by drawing the free molecules together, and followed each saddle down on both sides. Isomers of one complex are taken to interconvert freely.", "structures": "The lowest few forms of each molecule and the lowest path's saddles were relaxed in ωB97X-D3(BJ), in def2-TZVP with def2-SVP on C and H. So were that path's intermediates, and the reactants' complex and the deepest one where the potential binds them by over 34 kJ/mol, in one whole spin. That functional also gave the harmonic vibrations (by finite differences), the dipoles, the Mayer bond orders and the Hirshfeld charges, whose free atoms are spherical, spin-restricted Hartree–Fock ones.", "energies": "Single points on those structures in def2-TZVPD, with no counterpoise correction. ωB97M-V is the main method, and each molecule has the spin that is lowest in it. Open shells are unrestricted, and so is a singlet saddle, pair's complex or molecule with a partly filled d shell, where ωB97X-D3(BJ) finds that lower. Those states were tested for stability only in that functional, from which the others start. The d⁰ molecules of Cr, Ru and Os were tested too, unless a doubt says otherwise, but are taken as open shells only where all four functionals prefer that by 8 kJ/mol or more, since exact exchange favours it. Other singlet molecules are restricted and untested. r²SCAN has no exact exchange, and usually puts barriers too low. Spin–orbit coupling is left out, but for the levels of free O, OH and halogen atoms, which are from separate first-order PBE0 runs in our DFT code.", "CCSD(T)": "On restricted Hartree–Fock orbitals with a frozen core, in def2-TZVPP, plus MP2's change on going to def2-QZVPP. It isn't extrapolated to a complete basis. Transition metals' outer s and p shells, and the d shells of Ga to Br and In to I, are correlated in these valence bases with no counterpoise correction, which overbinds their saddles and complexes (by up to 26 kJ/mol, or 39%, in a few tests in MP2).", "thermal_terms": "Ideal gases at 1 bar, of rigid rotors with unscaled harmonic vibrations, each in one conformer. The entropy of modes under about 100 cm⁻¹ is damped by Grimme's formula. All the methods share these terms.", "rates": "Transition-state theory from the free reactants over each saddle, with Eckart's tunnelling. That is in series with their meeting, as hard spheres 5 Å across, and with the products' parting, by detailed balance with such a meeting (or for a single product, with its falling apart at kT/h). They're forward rates, in the limit of high pressure, with any complex in a steady state. An error of 10 kJ/mol changes one eightfold at 300 °C. The shared entropies' error can be tenfold too, and isn't in the spread."}, "known_errors": ["Against measurements on small molecules, ωB97M-V missed three of our five marks. Its reaction enthalpies are off by 7 kJ/mol on average (8%) in 27 cases with no transition metal, which passed, and by 20 (24%) in 14 with one, which missed. Its 16 rates of abstraction are off threefold on average, which passed. Its 12 other rates are off twentyfold, and their changes between like cases by 106%, which missed. The worst are its only two of transition metals: Ti(NMe2)4 with NH3 is ten million times too slow, for no known reason, and Fe(CO)4 with H2, which changes spin, 20,000 times too fast. Its 20 activation energies are off by 7 kJ/mol (42%), which missed. In that order CCSD(T), which lacks that Ti case, is off by 6%, 16%, elevenfold, eightfold and 21%. Four more cases have no calculated rate. Nearly all the rates are of silanes and germanes, and none is of Mo, W, Ru, Rh or Ir, nor of an exchange between centres, a silylation, an addition to an oxo or a transfer of O.", "In 47 random cases with a rate, most of them small, a separate search from other random starts gave one over ten times higher in 1 (2%), by 300,000 times, and over ten times lower in 2.", "DFT refines only the potential's lowest saddle for a stage, unless that fails. "], "molecules": {"MoO2Br2": {"spin": "singlet", "reacting_bonds": ["Mo–Br 2.38 Å, order 1.03"], "charges_e": ["Mo +0.83"], "dipole_D": 1.25, "symmetry_number": 2}, "SiH2I2": {"spin": "singlet", "reacting_bonds": ["Si–I 2.41 Å, order 1.18"], "charges_e": ["Si +0.24"], "dipole_D": 0.84, "symmetry_number": 2}, "MoO2BrI": {"spin": "singlet", "reacting_bonds": ["Mo–I 2.57 Å, order 1.13"], "charges_e": ["Mo +0.79"], "dipole_D": 1.55, "symmetry_number": 1}, "SiH2BrI": {"spin": "singlet", "reacting_bonds": ["Si–Br 2.20 Å, order 1.17"], "charges_e": ["Si +0.27"], "dipole_D": 1.02, "symmetry_number": 1}}, "reaction_enthalpy_at_298_K_kJ_mol": {"ωB97M-V": -5.3, "PW6B95-D3(BJ)": -6.3, "PBE0-D3(BJ)": -4.8, "r²SCAN-D4": -5.1, "CCSD(T)": -8.1, "range": "3.3 kJ/mol, of values near zero", "signs": "agree"}, "of_which_zero_point_kJ_mol": 0.4, "reaction_entropy_at_298_K_J_mol_K": 11.4, "ωB97M-V_reaction_free_energy_at_1_bar_kJ_mol": {"100 °C": -9.6, "200 °C": -10.7, "300 °C": -11.9, "400 °C": -13.0}, "paths": [{"whole_spin": "singlet", "tries": 192, "path": "The lowest found. A lower one may exist.", "stages": [{"saddle_between": "the reactants' complex and the products' complex, by descents in DFT", "imaginary_mode_cm-1": "88i", "enthalpy_over_the_free_reactants_at_298_K_kJ_mol": {"ωB97M-V": 95.7, "PW6B95-D3(BJ)": 83.1, "PBE0-D3(BJ)": 82.7, "r²SCAN-D4": 96.1, "CCSD(T)": 86.3, "range": "13.4 kJ/mol, 15% of their mean size", "signs": "agree"}, "of_which_zero_point_kJ_mol": 2.5, "entropy_at_298_K_J_mol_K": -184.0, "parting": ["Mo–Br 2.67 Å, order 0.58", "Si–I 2.71 Å, order 0.63"], "forming": ["Mo–I 2.74 Å, order 0.78", "Si–Br 2.45 Å, order 0.71"], "charge_on_the_first_reactants_atoms_e": -0.05, "structure_Å": "Mo 0.00 0.00 0.00; Br -1.93 1.39 -0.51; Br -0.77 -1.10 -2.30; O 1.30 1.01 -0.16; O -0.23 -0.27 1.63; I 1.84 -5.00 -2.51; Si 1.00 -2.72 -2.82; H 0.15 -3.02 -4.00; H 2.09 -1.80 -3.16; I 1.35 -2.37 -0.16"}]}], "rates": {"°C": [100, 200, 300, 400], "log10_rate_constant_cm3_per_molecule_and_s": {"ωB97M-V": [-29.5, -26.6, -24.6, -23.2], "PW6B95-D3(BJ)": [-27.8, -25.2, -23.5, -22.3], "PBE0-D3(BJ)": [-27.7, -25.1, -23.4, -22.2], "r²SCAN-D4": [-29.6, -26.6, -24.7, -23.3], "CCSD(T)": [-28.2, -25.5, -23.8, -22.5], "range": [1.9, 1.5, 1.3, 1.1]}, "ωB97M-V_log10_chance_per_collision": [-19.8, -16.9, -15.0, -13.6], "ωB97M-V_limited_at_300_°C_by": "a saddle", "ωB97M-V_tunnelling_factor_at_the_highest_saddle": [1.0, 1.0, 1.0, 1.0]}, "run_times": ["search over shapes, conformers and spins, with the learned potential OrbMol-v2, 4 runs (5 atoms): 13 to 17 s each on 4 vCPUs (AMD EPYC).", "ωB97X-D3(BJ) relaxations and vibrations, and single points in four functionals, in PySCF, 2 runs (5 atoms): 253 to 280 s each on 8 vCPUs (AMD EPYC).", "ωB97X-D3(BJ) relaxations and vibrations, and single points in four functionals, in PySCF, 2 runs (5 atoms): 118 to 175 s each on 4 vCPUs (AMD EPYC).", "search for a reaction's path, with the learned potential OrbMol-v2, 2 runs (10 atoms): 261 to 298 s each on 16 vCPUs (AMD EPYC).", "ωB97X-D3(BJ) saddle search and vibrations, and single points in four functionals, in PySCF (10 atoms): 3,454 s on 16 vCPUs (AMD EPYC).", "CCSD(T) in a triple-zeta basis, and MP2 in that and a quadruple-zeta one, in PySCF (10 atoms): 8,641 s on 32 vCPUs (AMD EPYC).", "CCSD(T) in a triple-zeta basis, and MP2 in that and a quadruple-zeta one, in PySCF, 4 runs (5 atoms): 105 to 796 s each on 8 vCPUs (AMD EPYC)."]}